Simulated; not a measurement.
{"material": "amorphous Mg₅₆Si₄₄ oxynitride with 39% N", "family": "silicate, aluminate and oxynitride glasses", "design": {"Al": 0, "Mg": 56, "Sr": 0, "La": 0, "Y": 0, "Sc": 0, "Ta": 0, "Ti": 0, "nitrogen": 39}, "nominal_atomic_percent": {"Mg": 25.4, "Si": 19.95, "O": 33.34, "N": 21.31}, "method": "One small cell of this glass, which a learned potential quenched from the melt. r²SCAN in the DFT code relaxed the atoms without spin, in a cell whose volume the potential had set, and HSE06 was run on the result. A gap lies between a cell's highest filled and lowest empty levels at Γ, so tail and defect states count. The formation energy is from the elements' crystals and O₂ and N₂ molecules, with no correction. The quench is many orders of magnitude faster than any real melt's, and the glass has no hydrogen or pores, so a deposited film may be denser or lighter. This composition may crystallise, unmix or lose nitrogen when it is really melted.", "check_against_measurements": "None of these values has been checked against measurements.", "atoms_in_the_cell": {"Mg": 20, "N": 16, "O": 26, "Si": 15}, "shows_crystalline_order": false, "formation_energy_ev_per_atom": -2.174, "r2scan_gap_ev": 3.305, "hse06_gap_ev": 4.167, "relaxation": {"converged": true, "steps": 6, "energy_change_ev": -0.098, "largest_force_left_ev_per_angstrom": 0.023}, "structure_from_the_learned_potential": {"cubic_cell_side_angstrom": 9.662, "positions_angstrom": {"Mg": [[2.505, 1.256, 6.876], [6.873, 6.746, 0.199], [1.014, 7.074, 4.691], [4.389, 7.319, 5.231], [9.039, 8.308, 1.713], [0.125, 3.263, 4.6], [0.397, 0.132, 8.918], [8.27, 5.386, 2.963], [4.278, 7.947, 0.258], [2.954, 4.841, 5.728], [8.164, 4.695, 7.141], [6.095, 8.342, 2.656], [3.525, 4.214, 9.0], [9.57, 0.024, 4.779], [8.819, 2.3, 1.553], [7.233, 0.375, 9.614], [6.961, 9.509, 6.434], [2.422, 7.42, 7.668], [4.968, 1.908, 1.548], [5.301, 2.681, 6.886]], "N": [[2.23, 3.661, 4.086], [2.778, 5.603, 2.149], [0.591, 3.809, 1.622], [3.837, 1.565, 5.318], [9.002, 7.888, 5.721], [7.694, 4.934, 0.958], [4.088, 8.621, 3.687], [7.636, 6.544, 7.741], [5.035, 5.433, 6.162], [5.905, 1.115, 3.275], [4.887, 3.997, 0.989], [3.052, 1.122, 2.849], [7.511, 5.489, 4.909], [2.504, 8.316, 1.225], [6.25, 4.253, 8.2], [0.294, 6.5, 0.969]], "O": [[3.844, 2.182, 8.311], [5.211, 6.949, 8.522], [9.579, 4.288, 8.737], [9.174, 0.506, 0.916], [6.961, 2.321, 0.529], [0.62, 7.973, 8.066], [2.257, 4.029, 7.393], [4.926, 0.274, 0.304], [6.287, 3.147, 5.165], [8.187, 9.279, 7.957], [2.745, 6.215, 9.23], [7.917, 7.507, 3.283], [8.209, 2.814, 3.395], [0.456, 5.423, 3.763], [9.475, 3.538, 6.427], [7.873, 0.973, 5.155], [2.553, 6.771, 5.824], [6.296, 8.011, 5.305], [1.168, 1.47, 5.044], [5.806, 0.842, 7.551], [1.162, 8.696, 3.519], [0.99, 1.787, 8.057], [5.225, 6.702, 1.609], [7.162, 8.427, 0.995], [5.079, 4.965, 3.569], [3.337, 9.283, 7.878]], "Si": [[7.671, 7.19, 4.892], [0.801, 3.356, 7.691], [5.998, 4.791, 4.909], [7.046, 1.977, 4.189], [6.489, 3.888, 0.233], [9.418, 4.931, 0.614], [8.781, 7.796, 7.448], [4.465, 0.672, 8.458], [2.624, 9.029, 2.748], [2.526, 2.025, 4.249], [1.561, 4.577, 2.807], [1.994, 6.708, 0.97], [4.424, 0.63, 3.986], [4.491, 5.299, 2.052], [5.966, 5.885, 7.587]]}}, "structure_relaxed_by_dft": {"cubic_cell_side_angstrom": 9.662, "positions_angstrom": {"Mg": [[2.496, 1.299, 6.842], [6.904, 6.741, 0.213], [1.009, 7.068, 4.685], [4.379, 7.337, 5.22], [9.038, 8.324, 1.728], [0.098, 3.317, 4.587], [0.454, 0.12, 8.952], [8.291, 5.461, 2.94], [4.302, 7.93, 0.291], [2.948, 4.845, 5.729], [8.177, 4.69, 7.192], [6.091, 8.351, 2.667], [3.503, 4.219, 9.017], [9.581, 0.023, 4.792], [8.848, 2.295, 1.547], [7.254, 0.369, 9.61], [6.963, 9.506, 6.441], [2.426, 7.412, 7.693], [4.961, 1.896, 1.53], [5.309, 2.698, 6.897]], "N": [[2.211, 3.668, 4.098], [2.778, 5.622, 2.164], [0.606, 3.802, 1.621], [3.852, 1.598, 5.296], [9.004, 7.873, 5.724], [7.702, 4.921, 0.954], [4.072, 8.618, 3.663], [7.637, 6.55, 7.765], [5.036, 5.423, 6.152], [5.903, 1.095, 3.262], [4.889, 4.003, 0.982], [3.03, 1.116, 2.842], [7.516, 5.487, 4.889], [2.493, 8.322, 1.198], [6.265, 4.228, 8.198], [0.282, 6.507, 1.004]], "O": [[3.853, 2.2, 8.321], [5.187, 6.93, 8.511], [9.586, 4.292, 8.739], [9.18, 0.5, 0.921], [6.956, 2.311, 0.518], [0.622, 7.957, 8.086], [2.252, 4.014, 7.388], [4.91, 0.263, 0.279], [6.304, 3.128, 5.162], [8.193, 9.269, 7.958], [2.731, 6.196, 9.243], [7.913, 7.533, 3.301], [8.218, 2.773, 3.38], [0.456, 5.419, 3.769], [9.474, 3.554, 6.422], [7.868, 0.954, 5.148], [2.56, 6.784, 5.829], [6.284, 8.005, 5.328], [1.185, 1.469, 5.058], [5.794, 0.841, 7.541], [1.148, 8.697, 3.509], [0.987, 1.791, 8.055], [5.235, 6.695, 1.623], [7.141, 8.435, 0.999], [5.08, 4.921, 3.562], [3.312, 9.321, 7.842]], "Si": [[7.66, 7.194, 4.9], [0.794, 3.354, 7.686], [6.005, 4.776, 4.901], [7.05, 1.956, 4.171], [6.497, 3.881, 0.24], [9.426, 4.929, 0.627], [8.788, 7.795, 7.447], [4.45, 0.684, 8.448], [2.603, 9.033, 2.726], [2.526, 2.034, 4.239], [1.567, 4.585, 2.806], [1.982, 6.709, 0.976], [4.406, 0.632, 3.956], [4.49, 5.299, 2.058], [5.97, 5.866, 7.59]]}}, "run_times": ["a learned potential's quench at 7 K/ps in LAMMPS, 4 melts to a run, 4 runs (397 to 401 atoms): 5,883 to 5,968 s each on 4 vCPUs (AMD EPYC).", "a learned potential's quench of 6 small cells in LAMMPS (84 atoms): 330 s on 4 vCPUs (AMD EPYC).", "r²SCAN relaxation, 6 runs (77 to 84 atoms): 32 to 41 s each on 16 vCPUs (AMD EPYC).", "r²SCAN single point, 6 runs (77 to 84 atoms): 8 to 10 s each on 16 vCPUs (AMD EPYC, Intel Xeon).", "HSE06 single point, 6 runs (77 to 84 atoms): 13 to 23 s each on 16 vCPUs (AMD EPYC, Intel Xeon)."]}